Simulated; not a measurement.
{"series": "Wet etching by HF₂⁻, with no further water molecules: Si(OH)₃ bound to SiH₃ through a bridge", "what_changes": "the bridge", "about": "These values are gathered from the members' own records, and the series may have further members that aren't given here. A pair of members is compared in the methods that have both. The methods disagree on it if two put it in opposite orders, each by more than any stated margin, and it's otherwise too close to tell if one is within that margin. Signs are counted likewise. A percentage is null where the mean size is within the margin. Agreement between methods doesn't show that they're right.", "quantities": [{"quantity": "the free-energy barrier at 25 °C, in kJ/mol, as the largest rise from the separate reactants, their complex or an intermediate", "methods_and_checks": ["Each cluster is a free molecule, whose name gives the bond that breaks after a dash, or as atoms 1 and 2 of its SMILES, and one step's rate isn't a film's etch rate. The functionals' values are def2-TZVPD single points by PySCF 2.15.1, in SMD water unless another continuum is named, on B3LYP-D4's structures, which a learned potential proposed, and with B3LYP-D4's vibrations. Any CCSD(T) is Psi4 1.11's DLPNO, with MP2's correction to the basis limit and ωB97M-V's solvation. The separate reactants are the cluster alone, and the etchant with its waters, each at 1 mol/L but for water, which is pure. Every method's barrier is along the path whose top is the lowest found by ωB97M-V, though it may start from a minimum beside that path, and every method's highest free energy is on that same path, which needn't be the lowest by the other methods. These calculations missed their check against measurements. ωB97M-V's barriers are 13 kJ/mol (17%) off on average for molecules in water, and order 49 of 53 clearly different pairs rightly, but its differences are about as far off as the measured ones are large. Against films' etch rates it's 27 kJ/mol (30%) off for Si, Ge and their compounds, and 44 (54%) too low for metals' oxides. It orders only 24 of 35 clear pairs of films rightly, and wrongly makes nitride faster than silica in dilute HF, and Ge slower than Si in H₂O₂.", "The continuum alone hydrates a small ion too weakly, so with few waters the separate reactants lie too high, by tens of kJ/mol where there are none, and the levels above them are too low. The barrier can still be much higher, with so little water to carry a proton or hydrate the group that leaves."], "members": [{"member": "Si(OH)₃–OSiH₃", "note": "Associative.", "ωB97M-V": 35.7, "PBE0-D3(BJ)": 40.8, "r²SCAN-D4": 37.3, "LC-ωPBE-D3(BJ)": 39.3, "CCSD(T)": 35.8, "ωB97M-V in C-PCM": 38.4}, {"member": "Si(OH)₃–NHSiH₃", "note": "Associative.", "ωB97M-V": 41.3, "PBE0-D3(BJ)": 47.2, "r²SCAN-D4": 41.3, "LC-ωPBE-D3(BJ)": 42.2, "CCSD(T)": 42.2, "ωB97M-V in C-PCM": 48.6}, {"member": "Si(OH)₃–CH₂SiH₃", "note": "Associative. Its record lists a doubt.", "ωB97M-V": 121.5, "PBE0-D3(BJ)": 124.5, "r²SCAN-D4": 117.3, "LC-ωPBE-D3(BJ)": 135.1, "CCSD(T)": 121.9, "ωB97M-V in C-PCM": 124.1}], "agreement": {"margin": 4.0, "all methods": {"on_each_member's_sign": {"agree": 3, "disagree": 0}, "on_each_pair's_order": {"agree": 2, "disagree": 0, "too_close_to_tell": 1}}, "PBE0-D3(BJ) against ωB97M-V": {"on_each_member's_sign": {"agree": 3, "disagree": 0}, "on_each_pair's_order": {"agree": 3, "disagree": 0}, "mean_difference": 4.67, "mean_absolute_difference_as_percent_of_the_mean_size": 7.1, "mean_absolute_difference_in_changes_between_members_as_percent_of_their_mean_size": 3.4}, "r²SCAN-D4 against ωB97M-V": {"on_each_member's_sign": {"agree": 3, "disagree": 0}, "on_each_pair's_order": {"agree": 2, "disagree": 0, "too_close_to_tell": 1}, "mean_difference": -0.867, "mean_absolute_difference_as_percent_of_the_mean_size": 2.9, "mean_absolute_difference_in_changes_between_members_as_percent_of_their_mean_size": 6.8}, "LC-ωPBE-D3(BJ) against ωB97M-V": {"on_each_member's_sign": {"agree": 3, "disagree": 0}, "on_each_pair's_order": {"agree": 2, "disagree": 0, "too_close_to_tell": 1}, "mean_difference": 6.03, "mean_absolute_difference_as_percent_of_the_mean_size": 9.1, "mean_absolute_difference_in_changes_between_members_as_percent_of_their_mean_size": 14.8}, "CCSD(T) against ωB97M-V": {"on_each_member's_sign": {"agree": 3, "disagree": 0}, "on_each_pair's_order": {"agree": 3, "disagree": 0}, "mean_difference": 0.467, "mean_absolute_difference_as_percent_of_the_mean_size": 0.7, "mean_absolute_difference_in_changes_between_members_as_percent_of_their_mean_size": 0.9}, "ωB97M-V in C-PCM against ωB97M-V": {"on_each_member's_sign": {"agree": 3, "disagree": 0}, "on_each_pair's_order": {"agree": 3, "disagree": 0}, "mean_difference": 4.2, "mean_absolute_difference_as_percent_of_the_mean_size": 6.3, "mean_absolute_difference_in_changes_between_members_as_percent_of_their_mean_size": 5.5}}}, {"quantity": "the path's highest free energy above the separate reactants at 25 °C, in kJ/mol", "methods_and_checks": ["Each cluster is a free molecule, whose name gives the bond that breaks after a dash, or as atoms 1 and 2 of its SMILES, and one step's rate isn't a film's etch rate. The functionals' values are def2-TZVPD single points by PySCF 2.15.1, in SMD water unless another continuum is named, on B3LYP-D4's structures, which a learned potential proposed, and with B3LYP-D4's vibrations. Any CCSD(T) is Psi4 1.11's DLPNO, with MP2's correction to the basis limit and ωB97M-V's solvation. The separate reactants are the cluster alone, and the etchant with its waters, each at 1 mol/L but for water, which is pure. Every method's barrier is along the path whose top is the lowest found by ωB97M-V, though it may start from a minimum beside that path, and every method's highest free energy is on that same path, which needn't be the lowest by the other methods. These calculations missed their check against measurements. ωB97M-V's barriers are 13 kJ/mol (17%) off on average for molecules in water, and order 49 of 53 clearly different pairs rightly, but its differences are about as far off as the measured ones are large. Against films' etch rates it's 27 kJ/mol (30%) off for Si, Ge and their compounds, and 44 (54%) too low for metals' oxides. It orders only 24 of 35 clear pairs of films rightly, and wrongly makes nitride faster than silica in dilute HF, and Ge slower than Si in H₂O₂.", "The continuum alone hydrates a small ion too weakly, so with few waters the separate reactants lie too high, by tens of kJ/mol where there are none, and the levels above them are too low. The barrier can still be much higher, with so little water to carry a proton or hydrate the group that leaves."], "members": [{"member": "Si(OH)₃–OSiH₃", "ωB97M-V": 28.0, "PBE0-D3(BJ)": 31.7, "r²SCAN-D4": 22.1, "LC-ωPBE-D3(BJ)": 37.2, "CCSD(T)": 28.8, "ωB97M-V in C-PCM": 31.1}, {"member": "Si(OH)₃–NHSiH₃", "ωB97M-V": 36.2, "PBE0-D3(BJ)": 41.0, "r²SCAN-D4": 28.9, "LC-ωPBE-D3(BJ)": 42.2, "CCSD(T)": 37.9, "ωB97M-V in C-PCM": 44.2}, {"member": "Si(OH)₃–CH₂SiH₃", "ωB97M-V": 118.5, "PBE0-D3(BJ)": 120.3, "r²SCAN-D4": 106.8, "LC-ωPBE-D3(BJ)": 135.1, "CCSD(T)": 119.1, "ωB97M-V in C-PCM": 121.8}], "agreement": {"margin": 4.0, "all methods": {"on_each_member's_sign": {"agree": 3, "disagree": 0}, "on_each_pair's_order": {"agree": 3, "disagree": 0}}, "PBE0-D3(BJ) against ωB97M-V": {"on_each_member's_sign": {"agree": 3, "disagree": 0}, "on_each_pair's_order": {"agree": 3, "disagree": 0}, "mean_difference": 3.43, "mean_absolute_difference_as_percent_of_the_mean_size": 5.6, "mean_absolute_difference_in_changes_between_members_as_percent_of_their_mean_size": 3.3}, "r²SCAN-D4 against ωB97M-V": {"on_each_member's_sign": {"agree": 3, "disagree": 0}, "on_each_pair's_order": {"agree": 3, "disagree": 0}, "mean_difference": -8.3, "mean_absolute_difference_as_percent_of_the_mean_size": 13.6, "mean_absolute_difference_in_changes_between_members_as_percent_of_their_mean_size": 6.4}, "LC-ωPBE-D3(BJ) against ωB97M-V": {"on_each_member's_sign": {"agree": 3, "disagree": 0}, "on_each_pair's_order": {"agree": 3, "disagree": 0}, "mean_difference": 10.6, "mean_absolute_difference_as_percent_of_the_mean_size": 17.4, "mean_absolute_difference_in_changes_between_members_as_percent_of_their_mean_size": 11.7}, "CCSD(T) against ωB97M-V": {"on_each_member's_sign": {"agree": 3, "disagree": 0}, "on_each_pair's_order": {"agree": 3, "disagree": 0}, "mean_difference": 1.03, "mean_absolute_difference_as_percent_of_the_mean_size": 1.7, "mean_absolute_difference_in_changes_between_members_as_percent_of_their_mean_size": 1.2}, "ωB97M-V in C-PCM against ωB97M-V": {"on_each_member's_sign": {"agree": 3, "disagree": 0}, "on_each_pair's_order": {"agree": 3, "disagree": 0}, "mean_difference": 4.8, "mean_absolute_difference_as_percent_of_the_mean_size": 7.9, "mean_absolute_difference_in_changes_between_members_as_percent_of_their_mean_size": 5.4}}}]}